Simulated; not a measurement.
{"material": "amorphous Si₅₂Ta₂₇Y₂₁ oxynitride with 30% N", "family": "silicate, aluminate and oxynitride glasses", "design": {"Al": 0, "Mg": 0, "Sr": 0, "La": 0, "Y": 21, "Sc": 0, "Ta": 27, "Ti": 0, "nitrogen": 30}, "nominal_atomic_percent": {"Si": 18.8, "Ta": 9.76, "Y": 7.59, "O": 44.69, "N": 19.15}, "method": "One small cell of this glass, which a learned potential quenched from the melt. r²SCAN in the DFT code relaxed the atoms without spin, in a cell whose volume the potential had set, and HSE06 was run on the result. A gap lies between a cell's highest filled and lowest empty levels at Γ, so tail and defect states count. The formation energy is from the elements' crystals and O₂ and N₂ molecules, with no correction. The quench is many orders of magnitude faster than any real melt's, and the glass has no hydrogen or pores, so a deposited film may be denser or lighter. This composition may crystallise, unmix or lose nitrogen when it is really melted.", "check_against_measurements": "None of these values has been checked against measurements.", "atoms_in_the_cell": {"N": 15, "O": 36, "Si": 14, "Ta": 8, "Y": 7}, "shows_crystalline_order": false, "formation_energy_ev_per_atom": -2.514, "r2scan_gap_ev": 2.956, "hse06_gap_ev": 3.862, "relaxation": {"converged": true, "steps": 14, "energy_change_ev": -0.367, "largest_force_left_ev_per_angstrom": 0.041}, "structure_from_the_learned_potential": {"cubic_cell_side_angstrom": 10.292, "positions_angstrom": {"N": [[4.019, 0.921, 2.443], [7.631, 4.633, 0.654], [0.896, 4.307, 0.152], [6.499, 0.564, 7.668], [5.033, 0.097, 9.955], [2.579, 2.067, 4.59], [8.578, 9.819, 3.421], [2.479, 3.456, 2.123], [3.784, 8.551, 1.516], [10.148, 9.526, 1.175], [3.965, 9.255, 7.41], [7.946, 10.119, 9.997], [2.343, 9.507, 9.678], [9.053, 3.745, 8.661], [8.991, 7.169, 4.134]], "O": [[6.366, 7.899, 8.054], [1.626, 8.717, 3.217], [3.35, 1.444, 8.294], [1.093, 1.371, 2.49], [6.851, 2.476, 5.481], [3.967, 8.876, 4.301], [5.055, 2.979, 7.204], [0.848, 5.592, 7.959], [5.158, 5.605, 1.237], [3.145, 6.542, 3.356], [9.992, 5.203, 2.378], [0.272, 3.669, 4.184], [7.476, 4.87, 3.726], [0.081, 9.792, 7.95], [1.634, 7.042, 0.642], [2.375, 4.771, 5.188], [3.656, 6.976, 9.424], [8.943, 8.854, 6.123], [0.573, 10.256, 5.193], [1.43, 8.18, 6.394], [4.576, 3.346, 9.939], [4.882, 4.573, 3.919], [6.217, 9.811, 1.96], [4.37, 6.133, 5.867], [5.053, 0.718, 5.609], [9.284, 2.574, 0.996], [6.349, 2.624, 2.35], [2.883, 4.112, 8.323], [7.043, 2.236, 9.713], [6.673, 8.734, 5.085], [6.74, 5.068, 7.872], [8.647, 6.407, 8.792], [1.015, 2.99, 6.666], [7.905, 7.458, 0.923], [0.795, 1.793, 9.362], [8.634, 5.086, 6.18]], "Si": [[2.839, 8.006, 0.169], [3.703, 10.206, 8.826], [3.196, 8.169, 3.095], [3.682, 5.501, 4.496], [5.932, 1.721, 6.575], [8.393, 5.115, 7.842], [2.776, 1.97, 2.903], [1.585, 3.293, 5.168], [6.639, 0.693, 9.387], [0.183, 9.201, 6.425], [4.012, 2.942, 8.513], [8.266, 8.593, 4.657], [4.654, 10.071, 1.356], [8.235, 3.243, 10.16]], "Ta": [[9.232, 5.36, 4.229], [8.098, 9.259, 1.325], [0.513, 0.023, 9.691], [0.27, 10.017, 3.06], [0.763, 3.768, 8.469], [0.541, 3.498, 1.841], [6.376, 4.429, 2.129], [5.824, 9.129, 6.855]], "Y": [[6.235, 4.629, 5.777], [2.694, 6.65, 7.345], [3.183, 4.868, 0.454], [9.868, 6.297, 0.338], [6.462, 6.394, 9.69], [6.154, 0.963, 3.651], [2.906, 10.254, 5.526]]}}, "structure_relaxed_by_dft": {"cubic_cell_side_angstrom": 10.292, "positions_angstrom": {"N": [[4.019, 0.917, 2.442], [7.638, 4.598, 0.632], [0.885, 4.375, 0.134], [6.446, 0.526, 7.642], [5.0, 0.067, 9.951], [2.63, 2.113, 4.6], [8.596, 9.813, 3.415], [2.46, 3.445, 2.112], [3.746, 8.554, 1.534], [10.11, 9.597, 1.132], [3.989, 9.136, 7.389], [7.821, 9.916, 9.923], [2.339, 9.457, 9.615], [9.081, 3.726, 8.654], [9.076, 7.156, 4.202]], "O": [[6.418, 7.913, 7.986], [1.558, 8.697, 3.181], [3.371, 1.327, 8.144], [1.082, 1.39, 2.524], [6.811, 2.489, 5.463], [3.851, 8.91, 4.35], [5.048, 2.96, 7.215], [0.897, 5.599, 7.866], [5.174, 5.555, 1.187], [3.141, 6.567, 3.402], [9.947, 5.129, 2.393], [0.272, 3.744, 4.333], [7.481, 4.893, 3.74], [0.05, 10.049, 7.885], [1.566, 7.096, 0.634], [2.432, 4.794, 5.243], [3.66, 6.969, 9.446], [8.91, 8.924, 6.119], [0.567, 0.027, 5.129], [1.4, 8.343, 6.474], [4.528, 3.106, 9.961], [4.905, 4.627, 3.945], [6.205, 9.799, 1.957], [4.391, 6.213, 5.891], [5.073, 0.678, 5.573], [9.281, 2.49, 0.949], [6.298, 2.672, 2.296], [2.877, 4.028, 8.398], [7.085, 2.156, 9.698], [6.679, 8.674, 5.011], [6.719, 5.072, 7.939], [8.677, 6.395, 8.836], [1.089, 2.971, 6.7], [7.896, 7.417, 1.039], [0.994, 1.785, 9.534], [8.606, 5.099, 6.224]], "Si": [[2.821, 7.977, 0.184], [3.733, 10.126, 8.778], [3.138, 8.18, 3.125], [3.709, 5.541, 4.533], [5.902, 1.709, 6.543], [8.366, 5.111, 7.885], [2.794, 1.982, 2.916], [1.624, 3.331, 5.195], [6.615, 0.632, 9.362], [0.14, 9.351, 6.408], [3.982, 2.835, 8.503], [8.286, 8.591, 4.638], [4.64, 10.058, 1.358], [8.263, 3.195, 10.135]], "Ta": [[9.237, 5.34, 4.271], [8.087, 9.25, 1.31], [0.563, 0.057, 9.676], [0.26, 10.037, 3.037], [0.796, 3.862, 8.401], [0.539, 3.49, 1.75], [6.425, 4.459, 2.112], [5.847, 9.095, 6.783]], "Y": [[6.243, 4.65, 5.794], [2.764, 6.872, 7.33], [3.24, 4.723, 0.422], [9.849, 6.295, 0.441], [6.49, 6.465, 9.726], [6.112, 0.992, 3.611], [2.878, 0.038, 5.614]]}}, "run_times": ["a learned potential's quench at 7 K/ps in LAMMPS, 4 melts to a run, 4 runs (398 to 401 atoms): 4,057 to 4,142 s each on 4 vCPUs (AMD EPYC).", "a learned potential's quench of 6 small cells in LAMMPS (83 atoms): 246 s on 4 vCPUs (AMD EPYC).", "r²SCAN relaxation, 6 runs (80 to 83 atoms): 44 to 169 s each on 16 vCPUs (AMD EPYC, Intel Xeon).", "r²SCAN single point, 6 runs (80 to 83 atoms): 6 to 11 s each on 16 vCPUs (AMD EPYC, Intel Xeon).", "HSE06 single point, 6 runs (80 to 83 atoms): 14 to 25 s each on 16 vCPUs (AMD EPYC, Intel Xeon)."]}